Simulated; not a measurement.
{"property": "energy of slip along a plane", "host": "Cu3Pt", "host_structure": "L1₂", "slip": "slip by 1/6[1 1 -2] on (1 1 1)", "series": ["The slip by 1/6[1 1 -2] on (1 1 1) in L1₂ crystals", "Slip in L1₂ Cu3Pt"], "definition": "It's the generalised stacking-fault energy: the excess over the perfect crystal, for each unit of area, as the crystal above a plane slips on that below. Its highest value is the unstable fault energy, and isn't a dislocation's Peierls barrier. On the straight path the atoms and the cell relax only along the normal. No atom relaxes along the vector, and the plane keeps its smallest cell, so a lower route may exist. Where the plane has unlike gaps between its layers of atoms, the curve is for one of them, which the structure shows.", "method": "r²SCAN, with plane waves and PAW, in a leaning periodic cell of 40 atoms with no vacuum, and one slip plane in its 21 Å. The learned potential PET-MAD mapped 77 shifts, up to 0.5 Å to either side of the straight path. It found no route over 4% lower, and r²SCAN's top fell by under 2% when it was shaken and freed sideways. The plane waves faded out smoothly about a cutoff of 570 eV, with Gaussian smearing of 0.2 eV, and energies are taken to zero width. It was relaxed on 11×11×3 k-points, and its energy is on 16×16×4. The DFT code's search for lower electronic states ran on each final structure, on the coarser mesh, and included magnetic ones. PBEsol, RPBE and LDA repeated the highest points and the end as single points on r²SCAN's structures, at 360, 360 and 360 eV. The structures were scaled by 0.995 for PBEsol, 1.022 for RPBE and 0.985 for LDA, which brings the pure host to that functional's own volume. There is no spin–orbit coupling, and no vibration or temperature. Neighbours are listed out to 3.18 Å, or to 1.22 times the nearest one's distance if that is more.", "known_errors": "The energy of slip hasn't been checked against measurements. Cells half as long again moved six curves' tops by 0.3% on average. A search on a wider grid, with about four times the points, found no lower unbroken path for any of 20 curves drawn at random.", "geometry_r2SCAN": {"vector_in_the_printed_cells_ang": [-1.302, -0.752, 0.0], "its_length_ang": 1.504, "gap_between_the_atomic_planes_ang": 2.127}, "straight_path": {"highest_energy_mJ_per_m2": {"r2SCAN": 201, "PBEsol": 201, "RPBE": 170, "LDA": 209}, "agreement": "The methods agree on the sign. They span 39, or 20% of their mean size.", "its_share_of_the_vector": 0.57, "steepest_slope_r2SCAN_GPa": 3.73, "curve_r2SCAN": {"share_of_the_vector": [0.1, 0.2, 0.3, 0.4, 0.5, 0.57, 0.6, 0.7, 0.8, 0.9, 1.0], "energy_mJ_per_m2": [22.4, 71.8, 127, 171, 196, 201, 200, 186, 163, 145, 153], "restoring_stress_GPa": [2.67, 3.73, 3.49, 2.44, 1.02, 0.04, -0.34, -1.31, -1.53, -0.56, 1.9], "expansion_along_the_normal_ang": [0.01, 0.02, 0.04, 0.05, 0.05, 0.05, 0.05, 0.05, 0.04, 0.03, 0.03], "shortest_distance_across_the_plane_ang": ["Cu–Cu 2.56", "Cu–Cu 2.54", "Cu–Cu 2.53", "Cu–Cu 2.53", "Cu–Cu 2.53", "Cu–Cu 2.54", "Cu–Cu 2.54", "Cu–Cu 2.54", "Cu–Cu 2.55", "Cu–Cu 2.56", "Cu–Cu 2.59"]}, "at_the_highest_point_r2SCAN": {"on_the_coarser_mesh_mJ_per_m2": 198, "nearest_inequivalent_atoms": [{"element": "Cu", "height_ang": -1.15, "neighbours_ang": "1 Cu at 2.536, 1 Pt at 2.551, 2 Cu at 2.576, 1 Pt at 2.583, 4 Cu at 2.606, 2 Pt at 2.605, 1 Cu at 3.112", "bader_charge_e": 0.22}, {"element": "Pt", "height_ang": -1.1, "neighbours_ang": "2 Cu at 2.551, 6 Cu at 2.605, 3 Cu at 2.623, 1 Pt at 3.029, 1 Cu at 3.170", "bader_charge_e": -0.66}, {"element": "Cu", "height_ang": -1.08, "neighbours_ang": "2 Cu at 2.536, 2 Pt at 2.605, 4 Cu at 2.606, 2 Cu at 2.637, 1 Pt at 2.646, 1 Cu at 3.003, 1 Pt at 3.170", "bader_charge_e": 0.21}, {"element": "Cu", "height_ang": 1.02, "neighbours_ang": "2 Cu at 2.536, 2 Pt at 2.605, 4 Cu at 2.606, 2 Cu at 2.637, 1 Pt at 2.646, 1 Cu at 3.003, 1 Pt at 3.170", "bader_charge_e": 0.21}, {"element": "Pt", "height_ang": 1.04, "neighbours_ang": "2 Cu at 2.551, 6 Cu at 2.605, 3 Cu at 2.623, 1 Pt at 3.029, 1 Cu at 3.170", "bader_charge_e": -0.66}, {"element": "Cu", "height_ang": 1.1, "neighbours_ang": "1 Cu at 2.536, 1 Pt at 2.551, 2 Cu at 2.576, 1 Pt at 2.583, 4 Cu at 2.606, 2 Pt at 2.605, 1 Cu at 3.112", "bader_charge_e": 0.22}], "cell_ang": [[5.21, 0.0, 0.0], [2.605, 4.512, 0.0], [1.862, 1.075, 21.321]], "atoms_ang": ["Cu 3.907 3.760 1.036", "Cu 5.210 1.504 1.036", "Cu 6.512 3.760 1.037", "Pt 2.605 1.504 1.038", "Cu 3.907 0.752 3.163", "Cu 2.605 3.008 3.163", "Cu 1.302 0.752 3.165", "Pt 5.210 3.008 3.164", "Cu 6.512 2.256 5.288", "Cu 5.210 4.512 5.288", "Cu 3.907 2.256 5.290", "Pt 7.814 4.512 5.293", "Cu 3.907 3.760 7.420", "Cu 5.210 1.504 7.420", "Cu 6.512 3.760 7.416", "Pt 2.605 1.504 7.409", "Cu 3.907 0.752 9.509", "Cu 2.605 3.008 9.509", "Cu 1.302 0.752 9.586", "Pt 5.210 3.008 9.568", "Cu 5.770 1.827 11.759", "Cu 4.467 4.083 11.759", "Cu 3.165 1.827 11.682", "Pt 7.072 4.083 11.700", "Cu 3.165 3.331 13.848", "Cu 4.467 1.075 13.848", "Cu 5.770 3.331 13.852", "Pt 1.862 1.075 13.859", "Cu 5.770 4.835 15.980", "Cu 7.072 2.579 15.980", "Cu 8.374 4.835 15.978", "Pt 4.467 2.579 15.976", "Cu 5.770 1.827 18.105", "Cu 4.467 4.083 18.105", "Cu 3.165 1.827 18.104", "Pt 7.072 4.083 18.104", "Cu 3.165 3.331 20.232", "Cu 4.467 1.075 20.232", "Cu 5.770 3.331 20.231", "Pt 1.862 1.075 20.231"]}}, "straight_path's_end": "It still bears a restoring stress of +1.9 GPa in r²SCAN, so it isn't at a minimum, and its energy would fall if it relaxed along the vector.", "energy_at_the_straight_path's_end_mJ_per_m2": {"r2SCAN": 153, "PBEsol": 134, "RPBE": 114, "LDA": 147}, "perfect_crystal_r2SCAN": {"space_group": "Pm-3m (221)", "unstrained_cell_to_which_the_indices_refer": {"a_ang": 3.684, "b_ang": 3.684, "c_ang": 3.684, "alpha": 90.0, "beta": 90.0, "gamma": 90.0}, "bulk_modulus_at_fixed_shape_and_sites_GPa": 189, "atoms": [{"element": "Cu", "neighbours_ang": "8 Cu at 2.605, 4 Pt at 2.605", "bader_charge_e": 0.23}, {"element": "Pt", "neighbours_ang": "12 Cu at 2.605", "bader_charge_e": -0.68}]}, "run_times": ["r²SCAN relaxation of the perfect crystal, in the DFT code (4 atoms): 32 s on 8 vCPUs (AMD EPYC).", "a search of paths of slip on the learned potential PET-MAD (24 atoms): 44 s on 16 vCPUs (AMD EPYC).", "r²SCAN single points of the perfect crystal, in the DFT code (40 atoms): 1,526 s on 8 vCPUs (AMD EPYC 9755).", "r²SCAN relaxations and single points along a slip, in the DFT code, 11 runs (40 atoms): 663 to 1,753 s each on 16 vCPUs (AMD EPYC, AMD EPYC 9755, Intel Xeon 6975P-C).", "r²SCAN relaxations and single points along a slip, in the DFT code (40 atoms): 80 s on one H100.", "PBEsol search for the perfect crystal's volume, in the DFT code (4 atoms): 16 s on 8 vCPUs (Intel Xeon).", "PBEsol single points on r²SCAN's structures, in the DFT code (40 atoms): 486 s on 16 vCPUs (AMD EPYC).", "RPBE search for the perfect crystal's volume, in the DFT code (4 atoms): 22 s on 8 vCPUs (Intel Xeon).", "RPBE single points on r²SCAN's structures, in the DFT code (40 atoms): 386 s on 16 vCPUs (AMD EPYC).", "LDA search for the perfect crystal's volume, in the DFT code (4 atoms): 14 s on 8 vCPUs (Intel Xeon).", "LDA single points on r²SCAN's structures, in the DFT code (40 atoms): 497 s on 16 vCPUs (AMD EPYC)."]}